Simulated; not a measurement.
{"material": "Pm-3m KMnF₃(100) on F-43m TaRuSb(100)", "family": "junctions of semiconductors and insulators", "design": {"substrate": "TaRuSb", "film": "KMnF3", "fit": 1}, "method": "One abrupt interface between two stoichiometric slabs in vacuum, at 0 K, with the film strained to the substrate. Indices are on the axes of each space group's standard setting. Each crystal was relaxed beforehand in r²SCAN+rVV10 in VASP. The learned potential PET-MAD ranked its faces and endings, and with D3 chose the arrangement, and but for magnetic metals and some other magnets set the film's thinning and inner displacements and each slab's far face, which DFT holds as they are. r²SCAN+rVV10 in our DFT code (PAW, 480 eV, dipole correction) relaxed up to 6 Å on each side of the interface, and the same atoms of each slab alone, for up to three pairs of endings. The values are those of the pair with the highest work of separation less the cost of its two cuts, which is the potential's less what the bare slabs gain in DFT. Band edges are those of the unstrained bulk crystals in HSE06, plus any spin–orbit shift from r²SCAN in VASP, lined up by the atoms' potentials in each slab's middle, and followed to the interface along any field there.", "check_against_measurements": {"summary": "The valence offsets were compared with published measurements on 103 pairs, whatever face was measured, and the conduction offsets on 40, many of them derived from measured gaps. They were 0.91 and 0.93 eV off (root mean square). Half of the valence offsets were within 0.38 eV, but 19 missed by over 1 eV, and the worst by 3.9 eV. Sorted afterwards, those with a face that is said to be made neutral by a partly filled plane, or with a warning of a field, did no better than predicting no change, and those with a gap of over 6 eV were about 1.2 eV off. The work and the dipole are unchecked. About a fifth of the library was added after this comparison: most of its magnets, ordered alloys and semimetals, every crystal of over 24 atoms, and those with Pr, Nd or a noble gas.", "properties": {"valence offset": {"bar": "missed, with a mean error in a change of 0.92 eV, against a bar of 0.35 and 1.76 for predicting no change", "least_change_taken_as_resolved": "0.95 eV"}, "conduction offset": {"bar": "missed, with a mean error in a change of 0.70 eV, against a bar of 0.35 and 1.42 for predicting no change", "least_change_taken_as_resolved": "0.95 eV"}}}, "known_limit": "Our DFT code often warns that a k-mesh, which is shifted off Γ, lacks the crystal's symmetry. For 107 bulk crystals with that warning, the HSE06 gaps were within 0.1 eV of VASP's. Its effect on the slabs is untested.", "warnings": ["HSE06 can miss a magnet's gap by over 1 eV. It makes those of iron(III)'s and chromium(III)'s oxides too wide, and those of manganese(II)'s compounds too narrow.", "Nothing tests how far the two crystals would react in time, or whether this interface could be grown. Other faces, endings or oxygen contents can give very different values."], "caution": "Some of these results are doubtful; see the notes after them.", "substrate": {"formula": "TaRuSb", "space_group": "F-43m", "lattice_lengths_A": [6.141, 6.141, 6.141], "face": "(100)", "cells_in_the_ending": 2, "outer_planes_before_relaxing": "Ru, Ta₂Sb₂ at 1.5 Å", "on_the_relaxed_bare_face": "each element's outermost atom lies at a depth of 0.0 Å for Ru, 1.0 Å for Sb and 1.3 Å for Ta", "hse06_gap_eV": 1.25, "r2scan_rvv10_gap_without_spin_orbit_coupling_eV": 0.86, "spin_orbit_coupling_included": true, "bare_ionisation_energy_eV": 4.63, "bare_electron_affinity_eV": 3.38}, "film": {"formula": "KMnF3", "space_group": "Pm-3m", "lattice_lengths_A": [4.153, 4.153, 4.153], "face": "(100)", "cells_in_the_ending": 1, "outer_planes_before_relaxing": "Mn₂F₄, K₂F₂ at 2.1 Å", "on_the_relaxed_bare_face": "each element's outermost atom lies at a depth of 0.0 Å for F, 0.0 Å for Mn and 1.9 Å for K", "space_group_note": "The group is that without the spins. The cell was relaxed in a magnetic order of lower symmetry.", "note": "The lattice lengths are the unstrained crystal's, and the bare levels the strained film's.", "hse06_gap_eV": 5.08, "r2scan_rvv10_gap_without_spin_orbit_coupling_eV": 3.21, "spin_orbit_coupling_included": false, "bare_ionisation_energy_eV": 5.81, "bare_electron_affinity_eV": 0.74}, "fit": "1 cell of KMnF₃(100) on 2 of TaRuSb(100), with [01-1] along [001], in 37.7 Å² and 98 atoms; the film is strained by +4.5% and +4.5% in the plane and −2.8% along its normal", "values": {"valence_offset_eV": -2.0, "conduction_offset_eV": 1.83, "work_of_separation_J_per_m2": 1.34, "shortest_distance_across_A": 2.03, "interface_dipole_eV": -0.81, "alignment": "straddling (type I), with the lower conduction edge in TaRuSb and the higher valence edge in TaRuSb"}, "standard_errors": {}, "definitions": {"valence_offset_eV": "The film's valence edge less the substrate's.", "conduction_offset_eV": "The film's conduction edge less the substrate's.", "work_of_separation_J_per_m2": "The energy to part the interface into two relaxed slabs, with the film still strained.", "shortest_distance_across_A": "The shortest distance between an atom of the substrate and one of the film.", "interface_dipole_eV": "How far joining raises the film's levels against the substrate's, from where a common vacuum level puts them."}, "search": ["the learned potential PET-MAD, with D3's dispersion, relaxed 32 placings of 2 pairs of endings, and has a work of separation of 1.66 J/m² for this one", "TaRuSb(100) is made neutral by a partly filled outer plane, and ends, before relaxing and in 2 cells of its face, in Ru, Ta₂Sb₂ at 1.5 Å", "KMnF₃ ends, before relaxing and in one cell of its face, in Mn₂F₄, K₂F₂ at 2.1 Å", "the potential has no spin, and was given Zn in place of Mn"], "other_endings": ["in the same DFT with KMnF₃ ending in K₂F₂, Mn₂F₄ at 2.1 Å, which ranks 0.91 J/m² behind: valence offset −1.53 eV, conduction offset +2.30 eV, dipole −1.01 eV and work of separation 0.67 J/m², with a bare ionisation energy of 5.15 eV for KMnF₃ and F–Ru nearest across (its joined cell's furthest atom, of Sb, moved 0.35 Å; less sure, for a field in a slab, next to no gap in the joined cell and states deep in a bare slab's gap)"], "bonding": "shortest distance across 2.03 Å (F–Ta, the film's atom first); contacts within 1.17 times their covalent radii and 0.7 Å of both atoms' shortest: F–Ta 2.7 per nm² at 2.03 Å, F–Ru 2.7 per nm² at 2.17 Å, Mn–Ru 2.7 per nm² at 2.62 Å, Mn–Sb 5.3 per nm² at 2.97–2.98 Å", "magnetism": ["bulk KMnF₃ is antiferromagnetic, with 4.6 µB on Mn, which came lowest from 4 collinear starts in VASP's r²SCAN before it was relaxed, by 16 meV for each magnetic atom; longer and non-collinear orders weren't tried, and the real crystal's may differ", "in our DFT code's spheres, which differ from VASP's, its magnetic atoms nearest the interface have 4.0 to 4.1 µB on Mn, against 4.1 µB on Mn at the bare face; inside the slab they have 4.0 to 4.1 µB on Mn", "KMnF₃'s cells are counted as magnetic ones, and its slab's moments needn't cancel", "with spins started as in the bulk, the joined cell has 0.6 µB, and its parts 0.0"], "moments_of_the_structures_atoms_bohr_magnetons": [-0.14, 0.21, -0.01, 0.21, -0.01, -0.02, -0.02, -0.0, 0.0, -0.0, 0.0, 0.0, -0.0, 0.0, -0.0, 0.0, -0.0, -0.0, -0.0, 0.0, -0.0, 0.0, -0.0, -0.0, -0.0, 0.0, 0.0, 0.0, -0.0, -0.0, 0.0, 0.0, 0.0, 0.0, 0.0, 0.0, 0.0, -0.0, -0.0, 0.01, 0.0, -0.0, 0.0, 0.01, -0.01, 0.03, -0.0, -0.03, 0.0, 0.06, -0.0, -0.06, 3.93, 0.0, -0.0, -3.93, -0.0, 0.0, 0.0, 0.01, 0.0, -0.01, 4.0, 0.0, -0.0, -4.0, -0.0, 0.0, 0.0, 0.0, 0.0, -0.0, 4.11, -0.0, -0.0, -4.11, -0.0, 0.0, 0.0, -0.0, 0.0, 0.0, 4.13, 0.0, -0.0, -4.13, -0.0, 0.0, 0.0, 0.01, 0.0, 0.0, 3.95, -0.01, -0.03, -4.1, 0.01, 0.01], "structure": {"cell_A": [[4.342, 4.342, 0.0], [-4.342, 4.342, 0.0], [0.0, 0.0, 57.6]], "symbols": "Ru Ta Sb Ta Sb Ru Ru Ta Sb Ta Sb Ru Ru Ta Sb Ta Sb Ru Ru Ta Sb Ta Sb Ru Ru Ta Sb Ta Sb Ru Ru Ta Sb Ta Sb Ru Ru Ta Sb Ta Sb Ru Ru Ta Sb Ta Sb Ru K F K F Mn F F Mn F F K F K F Mn F F Mn F F K F K F Mn F F Mn F F K F K F Mn F F Mn F F K F K F Mn F F Mn F F", "substrate_atoms": 48, "positions_from_the_learned_potential_A": [[0.0, 6.51, 7.18], [-2.03, 6.51, 8.53], [-0.0, 4.07, 8.2], [2.03, 6.51, 8.53], [-0.0, 0.27, 8.2], [-2.17, 4.34, 9.95], [2.17, 4.34, 9.95], [-0.0, 0.02, 11.44], [2.17, 6.51, 11.5], [-0.0, 4.33, 11.44], [-2.17, 6.51, 11.5], [-0.0, 6.51, 12.99], [-0.0, 2.17, 12.99], [2.17, 2.17, 14.53], [-0.0, 4.34, 14.53], [-2.17, 2.17, 14.53], [-0.0, 0.0, 14.53], [-2.17, 4.34, 16.06], [2.17, 4.34, 16.06], [0.0, 0.0, 17.6], [-2.17, 2.17, 17.6], [-0.0, 4.34, 17.6], [-2.17, 6.51, 17.6], [0.0, 6.51, 19.13], [0.0, 2.17, 19.13], [-2.17, 6.51, 20.67], [0.0, 4.34, 20.67], [-2.17, 2.17, 20.67], [0.0, 0.0, 20.67], [-2.17, 4.34, 22.2], [2.17, 4.34, 22.2], [0.0, 0.0, 23.74], [-2.17, 2.17, 23.74], [-0.0, 4.34, 23.74], [-2.17, 6.51, 23.74], [0.0, 6.51, 25.27], [0.0, 2.17, 25.27], [-2.16, 6.51, 26.81], [0.01, 4.34, 26.78], [-2.17, 2.18, 26.81], [-4.34, 4.34, 26.78], [-2.2, 4.34, 28.3], [2.21, 4.36, 28.34], [-0.02, 0.22, 29.83], [2.02, 6.56, 29.97], [0.01, 4.35, 29.76], [-2.0, 6.49, 29.9], [0.01, 2.47, 31.16], [-3.61, 4.77, 50.12], [-1.44, 2.6, 50.42], [0.74, 4.77, 50.12], [-1.44, 6.95, 50.42], [-1.44, 2.6, 48.52], [2.91, 4.78, 48.45], [0.73, 2.6, 48.45], [-1.44, 6.94, 48.52], [-1.44, 4.78, 48.45], [0.73, 6.94, 48.45], [0.73, 4.77, 46.5], [-1.44, 6.94, 46.58], [-3.61, 4.78, 46.5], [-1.43, 2.61, 46.58], [-1.44, 6.95, 44.65], [-1.44, 4.78, 44.65], [0.74, 6.95, 44.65], [-1.44, 2.61, 44.65], [2.91, 4.78, 44.65], [0.74, 2.61, 44.65], [-3.61, 4.78, 42.63], [-1.44, 2.61, 42.63], [0.74, 4.78, 42.63], [-1.44, 6.95, 42.63], [-1.44, 2.61, 40.62], [2.91, 4.78, 40.62], [0.74, 2.61, 40.62], [-1.44, 6.95, 40.62], [-1.44, 4.78, 40.62], [0.74, 6.95, 40.62], [0.74, 4.78, 38.6], [-1.44, 6.95, 38.6], [-3.61, 4.78, 38.6], [-1.44, 2.61, 38.6], [-1.46, 6.92, 36.68], [-1.46, 4.74, 36.6], [0.71, 6.94, 36.65], [-1.53, 2.58, 36.67], [2.85, 4.83, 36.74], [0.78, 2.56, 36.67], [-3.78, 4.83, 34.95], [-1.33, 2.45, 34.71], [0.72, 4.58, 34.94], [-1.37, 7.25, 34.76], [-1.84, 2.86, 32.8], [-0.26, 8.38, 31.74], [1.27, 2.99, 32.77], [-1.22, 6.66, 32.85], [-1.82, 4.82, 33.25], [0.7, 6.5, 33.19]], "relaxed_positions_A": [[0.0, 6.51, 7.18], [-2.03, 6.51, 8.53], [-0.0, 4.07, 8.2], [2.03, 6.51, 8.53], [-0.0, 0.27, 8.2], [-2.17, 4.34, 9.95], [2.17, 4.34, 9.95], [-0.0, 0.02, 11.44], [2.17, 6.51, 11.5], [-0.0, 4.33, 11.44], [-2.17, 6.51, 11.5], [0.0, 6.51, 12.99], [0.0, 2.17, 12.99], [2.17, 2.17, 14.53], [0.0, 4.34, 14.53], [-2.17, 2.17, 14.53], [0.0, 0.0, 14.53], [-2.17, 4.34, 16.06], [2.17, 4.34, 16.06], [0.0, 0.0, 17.6], [-2.17, 2.17, 17.6], [0.0, 4.34, 17.6], [-2.17, 6.51, 17.6], [0.0, 6.51, 19.13], [0.0, 2.17, 19.13], [-2.17, 6.51, 20.67], [0.0, 4.34, 20.67], [-2.17, 2.17, 20.67], [0.0, 0.0, 20.67], [-2.17, 4.34, 22.2], [2.17, 4.34, 22.2], [0.0, 0.0, 23.74], [-2.17, 2.17, 23.74], [0.0, 4.34, 23.74], [-2.17, 6.51, 23.74], [0.0, 6.51, 25.27], [0.0, 2.17, 25.27], [-2.16, 6.51, 26.82], [0.01, 4.34, 26.8], [-2.17, 2.17, 26.82], [-4.33, 4.34, 26.79], [-2.19, 4.34, 28.32], [2.22, 4.36, 28.33], [-0.01, 0.22, 29.85], [2.02, 6.54, 29.98], [0.01, 4.37, 29.81], [-1.97, 6.5, 29.91], [0.04, 2.45, 31.16], [-3.67, 4.82, 50.36], [-1.5, 2.65, 50.65], [0.68, 4.82, 50.36], [-1.49, 7.0, 50.65], [-1.5, 2.65, 48.76], [2.85, 4.82, 48.68], [0.68, 2.65, 48.68], [-1.5, 6.99, 48.76], [-1.5, 4.82, 48.69], [0.68, 6.99, 48.68], [0.68, 4.82, 46.73], [-1.5, 6.99, 46.81], [-3.67, 4.82, 46.73], [-1.49, 2.65, 46.81], [-1.49, 6.99, 44.89], [-1.49, 4.82, 44.89], [0.68, 6.99, 44.89], [-1.49, 2.65, 44.89], [2.85, 4.82, 44.89], [0.68, 2.65, 44.89], [-3.66, 4.82, 42.87], [-1.49, 2.65, 42.87], [0.68, 4.82, 42.87], [-1.49, 6.99, 42.87], [-1.49, 2.65, 40.85], [2.85, 4.82, 40.85], [0.68, 2.65, 40.85], [-1.49, 6.99, 40.85], [-1.49, 4.82, 40.85], [0.68, 6.99, 40.85], [0.68, 4.82, 38.83], [-1.49, 6.99, 38.83], [-3.66, 4.82, 38.83], [-1.49, 2.65, 38.83], [-1.51, 6.99, 36.8], [-1.52, 4.81, 36.77], [0.66, 7.0, 36.84], [-1.55, 2.64, 36.8], [2.79, 4.84, 36.95], [0.67, 2.6, 36.85], [-3.86, 4.9, 34.98], [-1.38, 2.44, 34.75], [0.64, 4.62, 35.0], [-1.44, 7.41, 34.81], [-1.92, 2.94, 32.82], [-0.21, 8.47, 31.83], [0.99, 2.94, 33.04], [-1.36, 6.78, 32.81], [-1.82, 4.87, 33.43], [0.62, 6.51, 33.3]], "largest_force_eV_per_A": 0.057}, "notes_on_the_results": {"warnings": ["Alone, the slab of TaRuSb has states deep in its gap, as a face that isn't fully reconstructed does. Its bare levels, the dipole and the work may therefore be far from a real surface's, and so may the line-up where the crystals hardly bond.", "The slab of KMnF₃ carries a field, by which its levels are put 0.27 eV lower at the interface than in its middle. The values are less sure for that.", "In the slab of KMnF₃, the elements' potentials have shifted from the bulk's by amounts that differ by 0.32 eV, and their mean places its edges.", "The joined cell has next to no gap in r²SCAN, so the offsets depend on how the states there are filled.", "The joined cell has rearranged, moving an atom of F in KMnF₃ by 1.7 Å, and another search could end elsewhere.", "The crystals have begun to react or mix, and the values include that. These atoms have lost at least half of their shortest bonds to their own crystal, and are bonded to the other: 1 F of KMnF₃ (from Mn to Ta) and 1 F of KMnF₃ (from Mn to Ru)."]}, "run_times": ["structure search with the learned potential PET-MAD and D3 (98 atoms): 332 s on 16 vCPUs (AMD EPYC).", "r²SCAN+rVV10 potentials and edges of a bulk crystal in our DFT code, 2 runs (3 to 10 atoms): 5 to 7 s each on 16 vCPUs (AMD EPYC).", "HSE06 band edges of a bulk crystal in our DFT code, 2 runs (3 to 10 atoms): 8 to 36 s each on 16 vCPUs (AMD EPYC, Intel Xeon).", "r²SCAN+rVV10 relaxation of a slab in our DFT code, 6 runs (48 to 98 atoms): 80 to 4,280 s each on 16 vCPUs (Intel Xeon).", "r²SCAN+rVV10 single point of a slab in our DFT code, 5 runs (48 to 98 atoms): 33 to 1,003 s each on 16 vCPUs (Intel Xeon)."]}